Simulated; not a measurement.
{"formula": "Ra5IrBr5", "space_group": "C2/m", "property": "orbital make-up of the electronic states", "method": {"name": "r²SCAN+rVV10, with Löwdin's projections of the states", "program": "our DFT code", "known_error": "In our tests on 61 crystals, our DFT code and VASP agreed within 0.05 eV on a centre and 1 point on a share nine times in ten, but another choice of orbitals often changes a share by 10 to 60% of itself, and typically moves a centre by 0.1 eV, or by 0.3 for an early metal's d and 0.7 for a metal's p."}, "notes": ["Our DFT code projects the states on free atoms' orbitals, made orthogonal by Löwdin's method, and our own script averages over energy, so counts and shares are approximate.", "The values leave out spin–orbit coupling.", "The remaining notes are on the crystal's structure and ground state.", "Nearly all the compounds of Ra from which the hull is built are copies of like elements' compounds, so a missing competing phase is likelier than usual.", "Without a U, r²SCAN+rVV10 can turn an insulating oxide or halide with moments into a metal.", "r²SCAN+rVV10 can give a metal moments that are too large, or that the real one lacks, and can choose the wrong order."], "caution": "The crystal's structure or ground state is in some doubt; see the notes after the results.", "structure": {"cell": {"a": 15.815, "b": 6.689, "c": 9.583, "beta": 107.28}, "sites": [["Ra", "2a", 0, 0, 0], ["Ra", "4i", 0.3504, 0, 0.6909], ["Ra", "4i", 0.3643, 0, 0.156], ["Ir", "2b", 0, 0.5, 0], ["Br", "2d", 0, 0.5, 0.5], ["Br", "4i", 0.1826, 0, 0.8521], ["Br", "4i", 0.1973, 0, 0.3305]], "relaxed_in": "r²SCAN+rVV10", "starting_structure": "a guess, made by putting other elements into a known structure and scaling its cell"}, "values": {"filled_shells": null, "shares_at_the_fermi_level_percent": null}, "ground_state": {"method": "r²SCAN+rVV10", "program": "our DFT code", "energy_above_hull_meV_per_atom": 100, "magnetic_order": "antiferromagnetic"}, "notes_on_the_results": {"notes": ["A run for this analysis departs from the ground state's: a moment differs by 0.34 μB. So one of the two isn't converged, or they are in different states. For that reason its figures, which follow, don't count as the crystal's values. Filled states per atom, of the shells that this analysis covers, with their centre, and in brackets their mean energies around the 10% and the 90% mark: Ir 5d, 8.8 electrons at −2.05 eV (−2.35 to −1.70); Br 4p, 5.8 electrons at −5.74 eV (−6.25 to −5.38). Energies are from the Fermi level, and states are counted down to −12 eV, or −17 for Br 4p. A shell may have gaps between its marks, and a little weight in a distant band can pull either one far out.", "A run for this analysis departs from the ground state's: a moment differs by 0.34 μB. So one of the two isn't converged, or they are in different states. For that reason its figures, which follow, don't count as the crystal's values. States at the Fermi level, per eV and per atom of each element: Ra 6d 0.259, Ir 5d 0.062 and Br 4p 0.020. So the states there are 53% Ra 6d, 3% Ir 5d, 4% Br 4p and 40% in other orbitals. The d shell of Ra is wide enough to take in part of its neighbours' states, so its share can be too high. All the states, of both spins, per eV and atom: 0.220 at the Fermi level. Below it they average 0.350 over 0.3 eV and 0.148 over 1.5 eV, and above it 0.404 and 0.672. Within 1.5 eV of the Fermi level, and averaged over about 0.1 eV, that density is highest (1.00) at the upper end of that range. Unaveraged, it is under 0.002, as in a gap or a very light band, from about −1.28 to −0.68 eV.", "The remaining notes are on the crystal's structure and ground state.", "In its magnetic order, a distortion strains the crystal by up to 0.6% and shifts atoms by up to 0.04 Å, which is averaged out in the structure that is given.", "The ground state leaves out spin–orbit coupling, which would change its few states at the Fermi level."]}, "run_times": {"this_property": ["Our DFT code, r²SCAN+rVV10 single point with density of states, 2 runs (22 atoms, 60 k-points, 336-point k-mesh for the density of states, spin-polarised): 17 to 19 min each on 16 vCPUs (Intel Xeon).", "Our DFT code, r²SCAN+rVV10 single point with density of states, 2 runs (22 atoms, 210 k-points, 336-point k-mesh for the density of states, spin-polarised): 21 to 41 min each on 32 vCPUs (Intel Xeon).", "Together these used 43 vCPU-hours.", "Of these, the runs added for the analysis of the shells (methods run: r²SCAN+rVV10) used 27 vCPU-hours.", "Of these, the runs added for the analysis of the Fermi level (methods run: r²SCAN+rVV10) used 16 vCPU-hours.", "A calculation may also rest on runs that weren't added for it."]}}